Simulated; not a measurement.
{"formula": "Ag2SiAs2", "space_group": "I-42d", "property": "Bader charges", "method": {"name": "r²SCAN, with Bader's analysis of the density", "program": "our DFT code", "known_error": "In our tests on over 100 crystals, our DFT code's and VASP's mean charges of an element differed by 0.01 e in the median, and by about 0.3 e at most, in perchlorates, where our DFT code's match a calculation with all the electrons."}, "notes": ["A Bader charge is not an oxidation state: in a salt it's usually smaller, and in an alloy it also counts how the atoms share the space.", "Our own script averages the atoms' charges, and gives any maximum of the density on a bond between two like atoms of a non-metal or metalloid to those atoms."], "caution": "The crystal's structure or ground state is in some doubt; see the notes after the results.", "values": {"mean_charges_e": {"Ag": 0.17, "Si": 1.38, "As": -0.86}, "mean_basin_volumes_Å3": {"Ag": 21.3, "Si": 12.4, "As": 24.0}}, "structure": {"cell": {"a": 6.812, "c": 8.878}, "sites": [["Ag", "8d", 0.4434, 0.25, 0.125], ["Si", "4a", 0, 0, 0], ["As", "8d", 0.8255, 0.25, 0.125]], "relaxed_in": "r²SCAN", "starting_structure": "a guess, made by putting other elements into another crystal's structure, and relaxing or resizing it with learned potentials"}, "ground_state": {"method": "r²SCAN", "program": "our DFT code", "energy_above_hull_meV_per_atom": 56, "magnetic_order": "none"}, "notes_on_the_results": {"notes": ["The remaining notes are on the crystal's structure and ground state.", "In r²SCAN, a gap as narrow as this crystal's is often half the real one, or less."]}, "run_times": {"this_property": ["Our DFT code, r²SCAN single point with Bader charges (10 atoms, 192 k-points): 22 s on 4 vCPUs (AMD EPYC)."]}}